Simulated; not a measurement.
{"series": "Adsorption of OHx on amorphous Si₃N₄ with 4.3 NH₂ and 4.3 NH per nm²", "what_changes": "the number of H", "about": "These values are gathered from the members' own records, and the series may have further members that aren't given here. A pair of members is compared in the methods that have both. The methods disagree on it if two put it in opposite orders, each by more than any stated margin, and it's otherwise too close to tell if one is within that margin. Signs are counted likewise. A percentage is null where the mean size is within the margin. Agreement between methods doesn't show that they're right.", "quantities": [{"quantity": "adsorption energy, in eV", "methods_and_checks": ["Plane-wave PAW DFT, with one adsorbate in a periodic slab's cell. A learned potential proposed the poses, r²SCAN+rVV10 relaxed the best, and the other functionals took its lowest structure, which they relaxed again on metals and left as it was elsewhere, so another form may be lower in them. Each value is for the lowest structure found in which the adsorbate stays whole, counted from the clean slab and the free adsorbate, and is negative for binding. A member that reacted in every start, or in effect in its lowest structure, is missing. Reactions weren't searched for and no barrier was calculated, so a member with no remark on a lower product may be only metastable too. Members can also differ in their cell, as each one's coverage shows, and unlike surfaces in their slab's thickness and in how fully they're ended."], "members": [{"member": "O", "note": "0.9 per nm²; O bonded to the surface's Si at 1.67 Å, with 1 Si–N bond of the slab opened, reaching below the outermost atoms; counted from a metastable form of the clean slab; its class is unchecked against measurements", "r²SCAN+rVV10": -3.48, "rev-vdW-DF2": -3.78, "RPBE-D3": -3.38, "HSE06-D3": -3.33, "ωB97M-V": -3.42}, {"member": "OH", "note": "0.9 per nm²; O bonded to the surface's Si at 1.66 Å, hydrogen-bonded, with 1 Si–N bond of the slab opened, reaching below the outermost atoms; counted from a metastable form of the clean slab; its class is unchecked against measurements", "r²SCAN+rVV10": -2.91, "rev-vdW-DF2": -2.96, "RPBE-D3": -2.78, "HSE06-D3": -2.52, "ωB97M-V": -2.56}, {"member": "H2O", "note": "0.9 per nm²; hydrogen-bonded; counted from a metastable form of the clean slab; its class is unchecked against measurements", "r²SCAN+rVV10": -0.75, "rev-vdW-DF2": -0.71, "RPBE-D3": -0.7, "HSE06-D3": -0.76, "ωB97M-V": -0.7}], "agreement": {"margin": 0.05, "all methods": {"on_each_member's_sign": {"agree": 3, "disagree": 0}, "on_each_pair's_order": {"agree": 3, "disagree": 0}}, "rev-vdW-DF2 against r²SCAN+rVV10": {"on_each_member's_sign": {"agree": 3, "disagree": 0}, "on_each_pair's_order": {"agree": 3, "disagree": 0}, "mean_difference": -0.103, "mean_absolute_difference_as_percent_of_the_mean_size": 5.5, "mean_absolute_difference_in_changes_between_members_as_percent_of_their_mean_size": 12.5}, "RPBE-D3 against r²SCAN+rVV10": {"on_each_member's_sign": {"agree": 3, "disagree": 0}, "on_each_pair's_order": {"agree": 3, "disagree": 0}, "mean_difference": 0.0933, "mean_absolute_difference_as_percent_of_the_mean_size": 3.9, "mean_absolute_difference_in_changes_between_members_as_percent_of_their_mean_size": 2.9}, "HSE06-D3 against r²SCAN+rVV10": {"on_each_member's_sign": {"agree": 3, "disagree": 0}, "on_each_pair's_order": {"agree": 3, "disagree": 0}, "mean_difference": 0.177, "mean_absolute_difference_as_percent_of_the_mean_size": 7.7, "mean_absolute_difference_in_changes_between_members_as_percent_of_their_mean_size": 14.7}, "ωB97M-V against r²SCAN+rVV10": {"on_each_member's_sign": {"agree": 3, "disagree": 0}, "on_each_pair's_order": {"agree": 3, "disagree": 0}, "mean_difference": 0.153, "mean_absolute_difference_as_percent_of_the_mean_size": 6.4, "mean_absolute_difference_in_changes_between_members_as_percent_of_their_mean_size": 11.0}}}]}